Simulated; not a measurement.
{"reaction": "InCl3 + Si2H6 → InHCl2 + SiH3SiH2Cl", "what": "Exchange of ligands in the gas: Cl on In changes places with H on the Si of Si2H6.", "about": "One reaction of two uncharged molecules in the gas. The first is a precursor for atomic layer or chemical vapour deposition, a fragment of one or the product of its earlier exchanges, and the other a co-reactant, etchant, by-product or radical that it may meet. Such reactions run where doses overlap, and are only analogues of those on a surface. The reaction was listed by rule, so the same pair may react faster in another way, and its molecules may never have been made. Each is taken as a monomer, though some, such as BH3 and many of Al's, dimerise. Formulas show which atoms are joined, and no multiple bonds.", "method": {"program": "PySCF 2.15.1, in Gaussian basis sets with density fitting. Elements beyond Kr have scalar-relativistic core potentials, and lighter ones no relativity.", "search": "The learned potential OrbMol-v2 searched each molecule's shapes, conformers and spins. It sought the path from random guesses with the bonds half made, and by drawing the free molecules together, and followed each saddle down on both sides. Isomers of one complex are taken to interconvert freely.", "structures": "The lowest few forms of each molecule and the lowest path's saddles were relaxed in ωB97X-D3(BJ), in def2-TZVP with def2-SVP on C and H. So were that path's intermediates, and the reactants' complex and the deepest one where the potential binds them by over 34 kJ/mol, in one whole spin. That functional also gave the harmonic vibrations (by finite differences), the dipoles, the Mayer bond orders and the Hirshfeld charges, whose free atoms are spherical, spin-restricted Hartree–Fock ones.", "energies": "Single points on those structures in def2-TZVPD, with no counterpoise correction. ωB97M-V is the main method, and each molecule has the spin that is lowest in it. Open shells are unrestricted, and so is a singlet saddle, pair's complex or molecule with a partly filled d shell, where ωB97X-D3(BJ) finds that lower. Those states were tested for stability only in that functional, from which the others start. The d⁰ molecules of Cr, Ru and Os were tested too, unless a doubt says otherwise, but are taken as open shells only where all four functionals prefer that by 8 kJ/mol or more, since exact exchange favours it. Other singlet molecules are restricted and untested. r²SCAN has no exact exchange, and usually puts barriers too low. Spin–orbit coupling is left out, but for the levels of free O, OH and halogen atoms, which are from separate first-order PBE0 runs in our DFT code.", "CCSD(T)": "On restricted Hartree–Fock orbitals with a frozen core, in def2-TZVPP, plus MP2's change on going to def2-QZVPP. It isn't extrapolated to a complete basis. Transition metals' outer s and p shells, and the d shells of Ga to Br and In to I, are correlated in these valence bases with no counterpoise correction, which overbinds their saddles and complexes (by up to 26 kJ/mol, or 39%, in a few tests in MP2).", "thermal_terms": "Ideal gases at 1 bar, of rigid rotors with unscaled harmonic vibrations, each in one conformer. The entropy of modes under about 100 cm⁻¹ is damped by Grimme's formula. All the methods share these terms.", "rates": "Transition-state theory from the free reactants over each saddle, with Eckart's tunnelling. That is in series with their meeting, as hard spheres 5 Å across, and with the products' parting, by detailed balance with such a meeting (or for a single product, with its falling apart at kT/h). They're forward rates, in the limit of high pressure, with any complex in a steady state. An error of 10 kJ/mol changes one eightfold at 300 °C. The shared entropies' error can be tenfold too, and isn't in the spread."}, "known_errors": ["Against measurements on small molecules, ωB97M-V missed three of our five marks. Its reaction enthalpies are off by 7 kJ/mol on average (8%) in 27 cases with no transition metal, which passed, and by 20 (24%) in 14 with one, which missed. Its 16 rates of abstraction are off threefold on average, which passed. Its 12 other rates are off twentyfold, and their changes between like cases by 106%, which missed. The worst are its only two of transition metals: Ti(NMe2)4 with NH3 is ten million times too slow, for no known reason, and Fe(CO)4 with H2, which changes spin, 20,000 times too fast. Its 20 activation energies are off by 7 kJ/mol (42%), which missed. In that order CCSD(T), which lacks that Ti case, is off by 6%, 16%, elevenfold, eightfold and 21%. Four more cases have no calculated rate. Nearly all the rates are of silanes and germanes, and none is of Mo, W, Ru, Rh or Ir, nor of an exchange between centres, a silylation, an addition to an oxo or a transfer of O.", "In 47 random cases with a rate, most of them small, a separate search from other random starts gave one over ten times higher in 1 (2%), by 300,000 times, and over ten times lower in 2.", "DFT refines only the potential's lowest saddle for a stage, unless that fails. "], "molecules": {"InCl3": {"spin": "singlet", "reacting_bonds": ["In–Cl 2.28 Å, order 1.06"], "charges_e": ["In +0.67"], "dipole_D": 0.01, "symmetry_number": 6}, "Si2H6": {"spin": "singlet", "reacting_bonds": ["Si–H 1.49 Å, order 0.95"], "charges_e": ["Si +0.20"], "dipole_D": 0.0, "symmetry_number": 6}, "InHCl2": {"spin": "singlet", "reacting_bonds": ["In–H 1.69 Å, order 0.95"], "charges_e": ["In +0.62"], "dipole_D": 2.61, "symmetry_number": 2}, "SiH3SiH2Cl": {"spin": "singlet", "reacting_bonds": ["Si–Cl 2.06 Å, order 1.11"], "charges_e": ["Si +0.25"], "dipole_D": 1.44, "symmetry_number": 1}}, "reaction_enthalpy_at_298_K_kJ_mol": {"ωB97M-V": 0.2, "PW6B95-D3(BJ)": 3.5, "PBE0-D3(BJ)": 1.8, "r²SCAN-D4": 2.7, "CCSD(T)": 7.9, "range": "7.7 kJ/mol, of values near zero", "signs": "too near zero to tell"}, "of_which_zero_point_kJ_mol": -1.4, "reaction_entropy_at_298_K_J_mol_K": 23.5, "ωB97M-V_reaction_free_energy_at_1_bar_kJ_mol": {"100 °C": -8.8, "200 °C": -11.4, "300 °C": -14.2, "400 °C": -17.1}, "paths": [{"whole_spin": "singlet", "tries": 192, "path": "The lowest found. A lower one may exist.", "stages": [{"saddle_between": "the reactants' complex and the products' complex, by descents in DFT", "imaginary_mode_cm-1": "333i", "enthalpy_over_the_free_reactants_at_298_K_kJ_mol": {"ωB97M-V": 65.9, "PW6B95-D3(BJ)": 61.3, "PBE0-D3(BJ)": 56.9, "r²SCAN-D4": 58.8, "CCSD(T)": 68.1, "range": "11.2 kJ/mol, 18% of their mean size", "signs": "agree"}, "of_which_zero_point_kJ_mol": 2.8, "entropy_at_298_K_J_mol_K": -153.8, "parting": ["In–Cl 2.45 Å, order 0.55", "Si–H 1.76 Å, order 0.44"], "forming": ["In–H 1.82 Å, order 0.48", "Si–Cl 2.43 Å, order 0.58"], "other_bonds_between_the_two": ["In–Si 3.09 Å, order 0.17"], "charge_on_the_first_reactants_atoms_e": -0.04, "structure_Å": "In 0.00 0.00 0.00; Cl -2.28 0.15 -0.19; Cl 1.09 0.43 1.98; Cl 1.19 1.08 -1.85; Si 2.10 -1.17 -1.94; H 0.74 -1.42 -0.86; H 1.67 -2.55 -2.30; H 2.61 -0.66 -3.25; Si 3.73 -1.14 -0.28; H 4.95 -1.74 -0.88; H 4.00 0.25 0.14; H 3.27 -1.96 0.87"}], "lowest_complexes_found": [{"what": "the products' complex", "enthalpy_over_the_free_reactants_at_298_K_kJ_mol": {"ωB97M-V": -42.9, "PW6B95-D3(BJ)": -37.9, "PBE0-D3(BJ)": -39.2, "r²SCAN-D4": -36.6, "range": "6.3 kJ/mol, 16% of their mean size", "signs": "agree"}, "entropy_at_298_K_J_mol_K": -143.6, "parting": ["In–Cl 2.69 Å, order 0.31", "Si–H 4.92 Å, order 0.00"], "forming": ["In–H 1.69 Å, order 0.95", "Si–Cl 2.13 Å, order 0.91"], "charge_on_the_first_reactants_atoms_e": -0.06}]}], "rates": {"°C": [100, 200, 300, 400], "log10_rate_constant_cm3_per_molecule_and_s": {"ωB97M-V": [-23.7, -21.7, -20.3, -19.4], "PW6B95-D3(BJ)": [-23.1, -21.2, -19.9, -19.0], "PBE0-D3(BJ)": [-22.5, -20.7, -19.5, -18.7], "r²SCAN-D4": [-22.7, -20.9, -19.7, -18.8], "CCSD(T)": [-24.0, -21.9, -20.5, -19.5], "range": [1.5, 1.2, 1.0, 0.8]}, "ωB97M-V_log10_chance_per_collision": [-14.2, -12.2, -10.9, -10.0], "ωB97M-V_limited_at_300_°C_by": "a saddle", "ωB97M-V_tunnelling_factor_at_the_highest_saddle": [1.1, 1.0, 1.0, 1.0]}, "run_times": ["search over shapes, conformers and spins, with the learned potential OrbMol-v2, 4 runs (4 to 8 atoms): 12 to 16 s each on 4 vCPUs (AMD EPYC, Intel Xeon).", "ωB97X-D3(BJ) relaxations and vibrations, and single points in four functionals, in PySCF (4 atoms): 74 s on 8 vCPUs (AMD EPYC).", "ωB97X-D3(BJ) relaxations and vibrations, and single points in four functionals, in PySCF, 3 runs (4 to 8 atoms): 60 to 114 s each on 4 vCPUs (AMD EPYC, Intel Xeon).", "search for a reaction's path, with the learned potential OrbMol-v2, 2 runs (12 atoms): 223 to 393 s each on 16 vCPUs (AMD EPYC).", "ωB97X-D3(BJ) saddle search and vibrations, and single points in four functionals, in PySCF (12 atoms): 1,294 s on 8 vCPUs (Intel Xeon).", "ωB97X-D3(BJ) relaxation of a complex, its vibrations, and single points in four functionals, in PySCF (12 atoms): 673 s on 8 vCPUs (Intel Xeon).", "CCSD(T) in a triple-zeta basis, and MP2 in that and a quadruple-zeta one, in PySCF (12 atoms): 1,242 s on 16 vCPUs (AMD EPYC).", "CCSD(T) in a triple-zeta basis, and MP2 in that and a quadruple-zeta one, in PySCF (4 atoms): 120 s on 8 vCPUs (AMD EPYC).", "CCSD(T) in a triple-zeta basis, and MP2 in that and a quadruple-zeta one, in PySCF, 3 runs (4 to 8 atoms): 58 to 179 s each on 4 vCPUs (AMD EPYC)."]}